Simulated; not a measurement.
{"subject": "a clean grain boundary", "material": "RhAl (CsCl type)", "boundary": "Σ83 (735)[11-2] symmetric tilt boundary", "method": "Plane-wave PAW DFT in our DFT code, at 0 K, without vibrations or spin–orbit coupling. The cell is a periodic bicrystal of 148 atoms, with two equivalent boundaries about 13 Å apart. r²SCAN relaxed its atoms (to 0.01 eV/Å, from a shaken start in place of the program's test for saddles) and its third vector, with the other two held at r²SCAN's bulk lattice. The boundary's energy is the bicrystal's excess over the perfect crystal, on the same k-points in the plane. The work of separation is the energy to part one boundary into two faces in the same repeat, so it has no plastic work and no larger reconstruction. The faces are as the cut leaves them, and may keep part of the boundary. r²SCAN relaxed the faces on a coarser mesh, and their energy is on the bicrystal's. The values in PBEsol and RPBE are single points on r²SCAN's structures, scaled evenly to each method's own bulk volume. The bicrystal's mesh has 44 k-points, a Gaussian smearing of 0.15 eV is extrapolated to none, and the smooth cutoff's middle is 450 eV in r²SCAN, 450 eV in PBEsol and 450 eV in RPBE. The search for lower electronic states was on for these energies.", "search": "Potentials only proposed the structures. 389 trials, many with annealing, varied the grains' slide and the boundary's number of atoms, in one coincidence cell alone, at the crystal's own composition. Most ran on the learned potential NEP89, and the learned potential PET-MAD ranked the best. The first two searches, which were independent, ended on the same energy. r²SCAN relaxed 3 candidates, and this is the lowest that ended soundly, or the simplest within 0.003 J/m² plus 0.7% of it. The cut is the weakest that the potential found among 124 flat and wavy ones, with the two weakest compared in r²SCAN.", "lab_check": "Our energies of conducting compounds' boundaries have no lab check, as we found no usable measurement.", "our_tests": "These are of samples from all our crystals. Of 62 boundaries searched again, about three times as long and from other seeds, 4 fell by 3 to 5% in energy and no other by over 1%. In 30, grains 1.7 times as thick changed the energy by 1.3% on average (at most 6.5%), and the excess volume by 0.03 Å (10% of its mean). Relaxing 13 again, with no symmetry and the program's own tolerances and test for saddles, left 12 within 0.5%, while one grain of the other transformed. On six, VASP's r²SCAN was within 3% of our DFT code's in the work of separation, and in the energy within 4%, or 0.003 J/m² for a twin of 0.02.", "doubts": ["Its work of separation is an upper bound, as a larger repeat or a further search may find a weaker cut."], "geometry": {"relation": "The upper grain is the lower one turned by 180° about the boundary's normal.", "disorientation_deg": 42.7, "lower_grain's_directions": {"x": "[11-2]", "y": "[-11 19 4]"}, "r²SCAN_lattice_constants_A": [2.979, 2.979, 2.979], "in_series": ["symmetric tilt about [11-2], at 143.8° (the tilt angle, which is 0° on (1-10))"]}, "boundary_energy_J_m2": {"r²SCAN": 1.594, "PBEsol": 1.556, "RPBE": 1.346}, "work_of_separation_J_m2": {"r²SCAN": 3.05, "PBEsol": 3.24, "RPBE": 2.46}, "agreement": "The methods agree on the sign of the boundary's energy, and span 16% of r²SCAN's value. The methods agree on the sign of the work of separation, and span 26% of r²SCAN's value.", "r²SCAN_form": {"about": "A bond joins unlike atoms within 3.22 Å, so any between like atoms go uncounted. An atom is disturbed if its nearest shells, of twelve or more atoms, lie, as a root mean square, over a tenth of the shortest bond from their places in either grain. A hole's radius is the distance from its middle to the nearest nucleus. Counts are for one boundary.", "excess_volume_A3_per_A2": 0.41, "repeat_in_coincidence_cells": 1, "repeat's_area_A2": 80.8, "the_boundary's_plane_is": "no mirror or glide plane", "disturbed_atoms_per_nm2": 35.9, "net_bonds_missing_per_nm2": 14.8, "bonds_cut_in_separation_per_nm2": 22.3, "shortest_distances_A": {"bicrystal": {"Al–Al": 2.5, "Al–Rh": 2.34, "Rh–Rh": 2.69}, "bulk": {"Al–Al": 2.98, "Al–Rh": 2.58, "Rh–Rh": 2.98}}, "roomiest_hole's_radius_A": {"bicrystal": 2.2, "bulk": 1.67}}, "r²SCAN_sites": {"about": "The 12 most disturbed of the boundary's unlike sites, and then the bulk's.", "columns": ["element", "height_over_the_boundary_A", "in_each_repeat", "bonds", "shortest_bond_A", "mean_bond_A", "voronoi_volume_A3", "bader_charge_e"], "rows": [["Rh", 0.29, 1, 6, 2.34, 2.46, 12.9, -2.56], ["Al", 0.27, 1, 7, 2.42, 2.54, 13.5, 2.06], ["Rh", 0.3, 1, 7, 2.45, 2.54, 13.7, -2.47], ["Rh", 0.37, 1, 8, 2.58, 2.66, 14.8, -2.02], ["Al", 0.3, 1, 7, 2.57, 2.61, 14.5, 1.95], ["Al", 0.39, 1, 9, 2.58, 2.76, 15.6, 1.83], ["Al", 0.61, 1, 7, 2.61, 2.73, 16.7, 1.77], ["Rh", 0.78, 1, 7, 2.52, 2.63, 15.4, -1.89], ["Al", -0.89, 1, 7, 2.48, 2.63, 13.9, 1.95], ["Rh", 1.1, 1, 8, 2.52, 2.72, 16.3, -1.95], ["Al", -1.08, 1, 7, 2.49, 2.72, 16.2, 1.71], ["Al", 1.6, 1, 7, 2.42, 2.54, 12.8, 2.03], ["Rh", "bulk", null, 8, 2.58, 2.58, 13.2, -2.15], ["Al", "bulk", null, 8, 2.58, 2.58, 13.2, 2.15]]}, "r²SCAN_other_forms": [{"repeat_in_coincidence_cells": 1, "boundary_energy_J_m2": 1.75, "excess_volume_A3_per_A2": 0.47}, {"repeat_in_coincidence_cells": 1, "boundary_energy_J_m2": 1.759, "excess_volume_A3_per_A2": 0.42}], "r²SCAN_structure": {"about": "The relaxed bicrystal, in Cartesian Å. One boundary lies at z = 12.50, and the other at about 0.", "cell": [[7.296, 0.0, 0.0], [-1.216, 11.078, 0.0], [0.0, 0.0, 25.004]], "atoms": ["Al 1.95 3.42 0.27", "Rh 3.02 1.16 0.29", "Al -0.51 7.95 0.30", "Rh 0.65 5.66 0.30", "Rh 5.60 10.27 0.37", "Al 5.57 1.45 0.39", "Al 3.21 6.12 0.61", "Rh 4.47 3.84 0.78", "Rh 1.97 8.39 1.10", "Al 0.67 10.56 1.60", "Rh 0.67 1.74 1.71", "Al 6.79 4.00 1.76", "Rh 5.59 6.29 1.85", "Al 4.36 8.57 1.88", "Rh 3.19 10.84 2.21", "Al 3.19 2.10 2.46", "Rh 1.95 4.33 2.56", "Al 0.76 6.62 2.59", "Rh -0.53 8.81 2.81", "Al 5.55 11.07 2.96", "Rh 5.57 2.29 3.18", "Al 4.38 4.56 3.25", "Rh 3.17 6.82 3.42", "Al 1.96 9.08 3.58", "Rh 1.94 0.28 3.92", "Al 0.73 2.58 4.03", "Rh -0.48 4.83 4.17", "Al 5.58 7.06 4.25", "Rh 4.38 9.33 4.46", "Al 4.38 0.53 4.62", "Rh 3.16 2.84 4.85", "Al 1.95 5.11 4.96", "Rh 0.73 7.36 5.08", "Al -0.49 9.61 5.28", "Rh 6.81 0.81 5.45", "Al 5.60 3.08 5.61", "Rh 4.39 5.33 5.76", "Al 3.16 7.59 5.87", "Rh 1.95 9.87 6.10", "Al 1.96 1.09 6.32", "Rh 0.73 3.35 6.46", "Al -0.47 5.61 6.60", "Rh 5.60 7.86 6.72", "Al 4.37 10.14 6.88", "Rh 4.39 1.35 7.07", "Al 3.16 3.62 7.31", "Rh 1.95 5.88 7.38", "Al 0.73 8.14 7.58", "Rh -0.48 10.41 7.72", "Al 6.83 1.61 7.90", "Rh 5.61 3.85 8.08", "Al 4.38 6.10 8.18", "Rh 3.16 8.37 8.30", "Al 1.92 10.69 8.58", "Rh 1.96 1.88 8.73", "Al 0.77 4.15 8.96", "Rh -0.42 6.38 9.01", "Al 5.62 8.64 9.15", "Rh 4.38 10.96 9.27", "Al 4.36 2.14 9.60", "Rh 3.17 4.38 9.74", "Al 1.96 6.62 10.03", "Rh 0.74 8.89 10.04", "Al 0.74 0.12 10.26", "Rh 6.87 2.37 10.36", "Rh 4.42 6.89 10.50", "Al 5.60 4.60 10.51", "Al 3.18 9.13 10.59", "Rh 3.08 0.43 10.99", "Al 2.03 2.65 11.43", "Rh 0.75 4.88 11.43", "Rh 5.57 9.43 11.48", "Al -0.45 7.17 11.53", "Al 5.53 0.69 11.61", "Al 4.13 7.66 12.77", "Rh 3.06 9.91 12.79", "Al 6.59 3.12 12.80", "Rh 5.43 5.42 12.81", "Rh 0.48 0.81 12.87", "Al 0.51 9.63 12.89", "Al 2.87 4.96 13.11", "Rh 1.61 7.24 13.28", "Rh 4.11 2.69 13.61", "Al 5.41 0.52 14.10", "Rh 5.41 9.34 14.21", "Al -0.71 7.08 14.26", "Rh 0.49 4.79 14.36", "Al 1.72 2.51 14.38", "Rh 2.89 0.24 14.72", "Al 2.89 8.98 14.97", "Rh 4.13 6.75 15.06", "Al 5.32 4.46 15.09", "Rh 6.61 2.27 15.31", "Al 0.53 0.01 15.46", "Rh 0.51 8.79 15.69", "Al 1.70 6.52 15.75", "Rh 2.91 4.25 15.93", "Al 4.12 2.00 16.08", "Rh 4.14 10.80 16.42", "Al 5.35 8.50 16.53", "Rh 6.56 6.25 16.68", "Al 0.50 4.01 16.75", "Rh 1.70 1.74 16.96", "Al 1.70 10.55 17.12", "Rh 2.92 8.24 17.35", "Al 4.13 5.97 17.47", "Rh 5.35 3.72 17.58", "Al 6.57 1.47 17.78", "Rh -0.73 10.27 17.95", "Al 0.48 8.00 18.11", "Rh 1.69 5.74 18.26", "Al 2.92 3.48 18.37", "Rh 4.13 1.21 18.60", "Al 4.12 9.99 18.82", "Rh 5.35 7.73 18.97", "Al 6.55 5.47 19.10", "Rh 0.48 3.22 19.22", "Al 1.71 0.94 19.38", "Rh 1.69 9.73 19.57", "Al 2.92 7.46 19.81", "Rh 4.13 5.19 19.88", "Al 5.35 2.94 20.08", "Rh 6.56 0.66 20.22", "Al -0.75 9.47 20.40", "Rh 0.47 7.22 20.59", "Al 1.70 4.98 20.68", "Rh 2.92 2.70 20.80", "Al 4.16 0.39 21.08", "Rh 4.12 9.20 21.23", "Al 5.31 6.93 21.46", "Rh 6.50 4.70 21.52", "Al 0.46 2.44 21.65", "Rh 1.70 0.12 21.77", "Al 1.72 8.93 22.10", "Rh 2.91 6.69 22.24", "Al 4.12 4.46 22.53", "Rh 5.34 2.19 22.54", "Al 5.34 10.96 22.76", "Rh -0.79 8.71 22.86", "Rh 1.66 4.19 23.00", "Al 0.48 6.48 23.01", "Al 2.90 1.95 23.10", "Rh 3.00 10.65 23.49", "Al 4.05 8.43 23.93", "Rh 5.33 6.20 23.93", "Rh 0.51 1.65 23.98", "Al 6.53 3.91 24.04", "Al 0.55 10.39 24.11"]}, "run_times": ["search for the boundary's low forms, on the learned potential NEP89 (in LAMMPS) and the learned potential PET-MAD, 2 runs: 567 to 608 s each on 16 vCPUs (AMD EPYC).", "r²SCAN relaxation of the bulk, in our DFT code (2 atoms): 17 s on 16 vCPUs (AMD EPYC).", "r²SCAN relaxation of one form of the boundary, with single points of it and of the perfect crystal, in our DFT code, 3 runs (148 atoms): 302 to 803 s each on 32 vCPUs (AMD EPYC, Intel Xeon).", "r²SCAN single points of the bicrystal and the perfect crystal, in our DFT code, 3 runs (148 atoms): 698 to 1,548 s each on 32 vCPUs (AMD EPYC, Intel Xeon).", "search for the weakest cut, on the learned potential PET-MAD (148 atoms): 130 s on 16 vCPUs (AMD EPYC).", "r²SCAN relaxation and single point of the cleaved cell, in our DFT code, 2 runs (148 atoms): 640 to 1,286 s each on 32 vCPUs (AMD EPYC, Intel Xeon).", "PBEsol relaxation of the bulk, in our DFT code (2 atoms): 13 s on 16 vCPUs (AMD EPYC).", "PBEsol single points of the bicrystal and the perfect crystal, in our DFT code (148 atoms): 817 s on 32 vCPUs (Intel Xeon).", "PBEsol single point of the cleaved cell, in our DFT code (148 atoms): 940 s on 32 vCPUs (Intel Xeon).", "RPBE relaxation of the bulk, in our DFT code (2 atoms): 14 s on 16 vCPUs (AMD EPYC).", "RPBE single points of the bicrystal and the perfect crystal, in our DFT code (148 atoms): 639 s on 32 vCPUs (AMD EPYC).", "RPBE single point of the cleaved cell, in our DFT code (148 atoms): 377 s on 32 vCPUs (AMD EPYC)."]}